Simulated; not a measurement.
{"formula": "BaIr2GaSi", "space_group": "P4/nmm", "property": "Bader charges", "method": {"name": "r²SCAN, with Bader's analysis of the density", "program": "our DFT code", "known_error": "In our tests on over 100 crystals, our DFT code's and VASP's mean charges of an element differed by 0.01 e in the median, and by about 0.3 e at most, in perchlorates, where our DFT code's match a calculation with all the electrons."}, "notes": ["A Bader charge is not an oxidation state: in a salt it's usually smaller, and in an alloy it also counts how the atoms share the space.", "Our own script averages the atoms' charges, and gives any maximum of the density on a bond between two like atoms of a non-metal or metalloid to those atoms.", "Electrons between the atoms, as in an electride, count as an atom's unless the density has a maximum there.", "The values leave out spin–orbit coupling."], "structure": {"origin_choice": 2, "cell": {"a": 4.255, "c": 10.585}, "sites": [["Ba", "2c", 0.25, 0.25, 0.2518], ["Ir", "2a", 0.75, 0.25, 0], ["Ir", "2c", 0.25, 0.25, 0.6383], ["Ga", "2b", 0.75, 0.25, 0.5], ["Si", "2c", 0.25, 0.25, 0.8859]], "relaxed_in": "r²SCAN", "starting_structure": "a guess, made by putting other elements into a known structure and scaling its cell"}, "values": {"mean_charges_e": {"Ba": 1.24, "Ir": -1.29, "Ga": 0.51, "Si": 0.83}, "mean_basin_volumes_Å3": {"Ba": 22.0, "Ir": 23.6, "Ga": 14.0, "Si": 12.5}}, "ground_state": {"method": "r²SCAN", "program": "our DFT code", "energy_above_hull_meV_per_atom": 115, "magnetic_order": "none"}, "run_times": {"this_property": ["Our DFT code, r²SCAN single point with Bader charges (10 atoms, 432 k-points): 40 s on 4 vCPUs (AMD EPYC)."]}}